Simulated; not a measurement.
{"material": "P-3m1 Bi₄GeTe₇(0001) on F-43m CdSe(111)A", "family": "junctions of semiconductors and insulators", "design": {"substrate": "CdSe F-43m", "film": "Bi4GeTe7", "fit": 1}, "method": "Our DFT code. r²SCAN+rVV10 with PAW at 480 eV and a dipole correction, on two stoichiometric slabs that meet at one interface, in vacuum. A metal's slab is about 12 Å thick, and another's about 18 to 22 Å, or less in the densest crystals. The learned potential PET-MAD, with D3, thins the strained film, relaxes each slab's far face, and searches the placings of a few stored endings. It moves a magnetic metal, and some other magnets, only as a whole, and those thin as a usual metal does. For up to three pairs of endings, DFT then relaxes up to 6 Å on each side of the interface, with the rest of the film rigid, and the same atoms of each slab alone. The values are those of the pair with the highest work of separation less the cost of its two cuts, which is the potential's less what the bare slabs gain in DFT. Band edges are the unstrained bulk crystals' in HSE06, plus spin–orbit shifts from r²SCAN in VASP where an element is as heavy as Cu (in a magnet, only with Se, Br, Te or I). They are lined up by the atoms' potentials in each slab's middle, and followed to the interface along any field there. Where a metal's carriers enter r²SCAN's own bands, they are read just behind the relaxed atoms. The crystals were relaxed once beforehand in VASP's r²SCAN+rVV10, and PET-MAD ranked their faces.", "check_against_measurements": {"summary": "The valence offsets were compared with published measurements on 103 pairs, whatever face was measured, and the conduction offsets on 40, many of them derived from measured gaps. They were 0.91 and 0.93 eV off (root mean square). Half of the valence offsets were within 0.38 eV, but 19 missed by over 1 eV, and the worst by 3.9 eV. Sorted afterwards, those with a face that is said to be made neutral by a partly filled plane, or with a warning of a field, did no better than predicting no change, and those with a gap of over 6 eV were about 1.2 eV off. The work and the dipole are unchecked. About a fifth of the library was added after this comparison: most of its magnets, ordered alloys and semimetals, every crystal of over 24 atoms, and those with Pr, Nd or a noble gas.", "properties": {"valence offset": {"bar": "missed, with a mean error in a change of 0.92 eV, against a bar of 0.35 and 1.76 for predicting no change", "least_change_taken_as_resolved": "0.95 eV"}, "conduction offset": {"bar": "missed, with a mean error in a change of 0.70 eV, against a bar of 0.35 and 1.42 for predicting no change", "least_change_taken_as_resolved": "0.95 eV"}}}, "known_limit": "Our DFT code often warns that a k-mesh, which is shifted off Γ, lacks the crystal's symmetry. For 107 bulk crystals with that warning, the HSE06 gaps were within 0.1 eV of VASP's. Its effect on the slabs is untested.", "no_result": "The band edges of bulk Bi₄GeTe₇ couldn't be calculated, so no DFT was run on the interface. The electrons did not reach self-consistency.", "run_times": ["structure search with the learned potential PET-MAD and D3 (104 atoms): 214 s on 16 vCPUs (Intel Xeon).", "r²SCAN+rVV10 potentials and edges of a bulk crystal in our DFT code, 2 runs (2 to 12 atoms): 6 to 7 s each on 16 vCPUs (AMD EPYC, Intel Xeon).", "HSE06 band edges of a bulk crystal in our DFT code, 2 runs (2 to 12 atoms): 11 to 29 s each on 16 vCPUs (AMD EPYC, Intel Xeon)."]}